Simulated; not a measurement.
{"formula": "Hf4IrBi2", "space_group": "I4/mcm", "property": "Bader charges", "method": {"name": "r²SCAN, with Bader's analysis of the density", "program": "our DFT code", "known_error": "In our tests on over 100 crystals, our DFT code's and VASP's mean charges of an element differed by 0.01 e in the median, and by about 0.3 e at most, in perchlorates, where our DFT code's match a calculation with all the electrons."}, "notes": ["A Bader charge is not an oxidation state: in a salt it's usually smaller, and in an alloy it also counts how the atoms share the space.", "Our own script averages the atoms' charges, and gives any maximum of the density on a bond between two like atoms of a non-metal or metalloid to those atoms.", "Electrons between the atoms, as in an electride, count as an atom's unless the density has a maximum there.", "The values leave out spin–orbit coupling."], "values": {"mean_charges_e": {"Hf": 1.21, "Ir": -2.32, "Bi": -1.27}, "mean_basin_volumes_Å3": {"Hf": 17.0, "Ir": 23.3, "Bi": 36.0}}, "structure": {"cell": {"a": 11.094, "c": 5.312}, "sites": [["Hf", "16k", 0.084, 0.2016, 0], ["Ir", "4a", 0, 0, 0.25], ["Bi", "8h", 0.1405, 0.6405, 0]], "relaxed_in": "r²SCAN", "starting_structure": "a guess, made by putting other elements into a structure that a learned potential had relaxed, and scaling its cell"}, "ground_state": {"method": "r²SCAN", "program": "our DFT code", "energy_above_hull_meV_per_atom": 0, "magnetic_order": "none"}, "run_times": {"this_property": ["Our DFT code, r²SCAN single point with Bader charges (14 atoms, 320 k-points): 1.8 min on 4 vCPUs (Intel Xeon)."]}}